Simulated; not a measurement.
{"material": "amorphous Si₆₆Ta₃₄ oxide", "family": "silicate, aluminate and oxynitride glasses", "design": {"Al": 0, "Mg": 0, "Sr": 0, "La": 0, "Y": 0, "Sc": 0, "Ta": 34, "Ti": 0, "nitrogen": 0}, "nominal_atomic_percent": {"Si": 20.82, "Ta": 10.73, "O": 68.45}, "method": "One small cell of this glass, which a learned potential quenched from the melt. r²SCAN in the DFT code relaxed the atoms without spin, in a cell whose volume the potential had set, and HSE06 was run on the result. A gap lies between a cell's highest filled and lowest empty levels at Γ, so tail and defect states count. The formation energy is from the elements' crystals and O₂ and N₂ molecules, with no correction. The quench is many orders of magnitude faster than any real melt's, and the glass has no hydrogen or pores, so a deposited film may be denser or lighter. This composition may crystallise or unmix when it is really melted.", "check_against_measurements": "None of these values has been checked against measurements.", "atoms_in_the_cell": {"O": 57, "Si": 16, "Ta": 10}, "shows_crystalline_order": false, "formation_energy_ev_per_atom": -2.927, "r2scan_gap_ev": 4.183, "hse06_gap_ev": 5.326, "relaxation": {"converged": true, "steps": 7, "energy_change_ev": -0.209, "largest_force_left_ev_per_angstrom": 0.046}, "structure_from_the_learned_potential": {"cubic_cell_side_angstrom": 10.911, "positions_angstrom": {"O": [[2.294, 6.131, 3.139], [7.095, 2.653, 4.394], [8.184, 2.215, 1.931], [6.724, 5.21, 8.08], [7.366, 7.323, 6.579], [8.01, 10.873, 3.269], [9.534, 3.512, 3.802], [7.447, 10.499, 0.45], [2.738, 7.528, 6.042], [3.039, 8.648, 3.764], [1.728, 5.064, 10.024], [9.983, 1.044, 0.186], [6.928, 7.179, 4.037], [5.341, 8.856, 10.108], [0.769, 4.975, 5.639], [5.466, 0.666, 10.127], [9.065, 6.377, 8.368], [2.468, 3.516, 3.092], [1.974, 1.047, 3.93], [7.472, 4.599, 2.608], [8.161, 0.575, 5.771], [3.284, 2.939, 9.795], [5.625, 3.293, 0.001], [3.393, 7.752, 1.399], [0.027, 7.083, 10.113], [10.353, 0.282, 4.503], [7.942, 0.606, 8.821], [8.607, 5.064, 6.156], [3.205, 4.77, 7.847], [10.127, 10.138, 2.102], [1.371, 9.811, 5.428], [3.41, 4.907, 5.18], [3.854, 1.688, 1.925], [9.753, 2.213, 7.765], [0.895, 8.088, 2.26], [2.746, 7.46, 9.75], [5.921, 7.067, 1.287], [5.57, 0.921, 5.759], [5.873, 10.076, 7.772], [0.945, 1.359, 6.361], [9.426, 7.95, 0.971], [3.819, 9.922, 6.071], [8.742, 9.017, 5.005], [6.154, 9.271, 5.286], [4.693, 5.091, 2.977], [1.139, 6.477, 7.876], [2.82, 0.512, 10.641], [7.926, 3.213, 9.457], [1.191, 3.211, 8.204], [9.812, 6.494, 3.884], [0.643, 9.559, 0.121], [1.268, 1.687, 1.478], [8.025, 8.668, 9.51], [0.729, 0.779, 8.959], [7.206, 2.517, 7.094], [7.851, 5.769, 10.732], [5.048, 5.775, 10.086]], "Si": [[7.352, 8.215, 5.247], [2.387, 7.671, 2.639], [8.858, 10.602, 4.606], [8.053, 3.18, 3.194], [1.405, 6.581, 9.472], [0.409, 1.864, 7.798], [2.363, 3.969, 9.001], [8.229, 2.108, 8.307], [2.752, 8.991, 5.33], [3.184, 4.858, 3.588], [10.722, 8.841, 1.364], [2.382, 1.954, 2.631], [6.993, 1.702, 5.717], [5.364, 10.292, 6.263], [7.917, 5.991, 7.306], [0.943, 0.419, 5.039]], "Ta": [[4.283, 1.803, 0.031], [9.002, 7.202, 10.134], [6.727, 10.187, 9.499], [4.408, 7.421, 10.738], [9.967, 5.053, 4.843], [2.282, 5.761, 6.503], [8.694, 0.409, 1.495], [6.626, 4.572, 9.905], [0.923, 0.494, 10.83], [6.286, 6.039, 2.718]]}}, "structure_relaxed_by_dft": {"cubic_cell_side_angstrom": 10.911, "positions_angstrom": {"O": [[2.207, 6.138, 3.251], [7.057, 2.626, 4.36], [8.077, 2.247, 1.838], [6.724, 5.257, 8.081], [7.459, 7.33, 6.558], [8.042, 0.071, 3.268], [9.46, 3.48, 3.76], [7.498, 10.46, 0.454], [2.776, 7.509, 6.039], [3.061, 8.641, 3.77], [1.75, 5.062, 10.008], [9.995, 1.047, 0.197], [6.86, 7.17, 4.043], [5.307, 8.877, 10.137], [0.775, 4.991, 5.603], [5.506, 0.678, 10.172], [9.082, 6.391, 8.389], [2.402, 3.532, 3.065], [2.01, 1.063, 3.959], [7.389, 4.606, 2.601], [8.167, 0.548, 5.763], [3.305, 2.943, 9.759], [5.617, 3.358, 0.009], [3.363, 7.636, 1.423], [0.038, 7.079, 10.108], [10.389, 0.276, 4.525], [7.934, 0.61, 8.84], [8.629, 5.001, 6.214], [3.216, 4.791, 7.828], [10.1, 10.165, 2.133], [1.415, 9.811, 5.444], [3.413, 4.825, 5.183], [3.86, 1.759, 1.916], [9.753, 2.216, 7.753], [0.877, 8.113, 2.331], [2.74, 7.457, 9.736], [5.934, 7.054, 1.254], [5.579, 0.897, 5.744], [5.919, 10.077, 7.78], [0.962, 1.36, 6.379], [9.453, 7.985, 0.95], [3.853, 9.901, 6.087], [8.751, 9.013, 4.911], [6.193, 9.269, 5.293], [4.602, 5.169, 2.945], [1.147, 6.45, 7.859], [2.853, 0.557, 10.667], [7.882, 3.216, 9.409], [1.187, 3.245, 8.179], [9.696, 6.404, 3.953], [0.691, 9.575, 0.185], [1.268, 1.618, 1.519], [8.005, 8.637, 9.52], [0.734, 0.805, 8.978], [7.22, 2.496, 7.052], [7.889, 5.745, 10.755], [5.063, 5.829, 10.045]], "Si": [[7.381, 8.201, 5.212], [2.371, 7.649, 2.681], [8.885, 10.608, 4.582], [7.984, 3.172, 3.138], [1.401, 6.566, 9.447], [0.416, 1.875, 7.809], [2.384, 3.98, 8.976], [8.225, 2.105, 8.278], [2.786, 8.972, 5.337], [3.132, 4.857, 3.608], [10.722, 8.881, 1.414], [2.383, 1.956, 2.639], [7.001, 1.673, 5.68], [5.401, 10.28, 6.265], [7.951, 5.99, 7.314], [0.983, 0.417, 5.061]], "Ta": [[4.293, 1.825, 0.032], [9.016, 7.194, 10.148], [6.736, 10.186, 9.521], [4.386, 7.421, 10.731], [9.939, 4.962, 4.866], [2.277, 5.746, 6.473], [8.7, 0.455, 1.472], [6.64, 4.598, 9.896], [0.943, 0.502, 10.843], [6.218, 6.052, 2.715]]}}, "run_times": ["a learned potential's quench at 7 K/ps in LAMMPS, 4 melts to a run, 4 runs (396 to 403 atoms): 4,685 to 5,192 s each on 4 vCPUs (AMD EPYC).", "a learned potential's quench of 6 small cells in LAMMPS (79 atoms): 220 s on 4 vCPUs (AMD EPYC).", "r²SCAN relaxation, 6 runs (76 to 83 atoms): 37 to 61 s each on 16 vCPUs (AMD EPYC, Intel Xeon).", "r²SCAN single point, 6 runs (76 to 83 atoms): 6 to 22 s each on 16 vCPUs (AMD EPYC, Intel Xeon).", "HSE06 single point, 6 runs (76 to 83 atoms): 14 to 31 s each on 16 vCPUs (AMD EPYC, Intel Xeon)."]}